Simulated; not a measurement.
{"series": "Adsorption of single atoms on GaN(0001), with OH on three in four of the top Ga atoms and H₂O on the rest", "what_changes": "the element", "about": "These values are gathered from the members' own records, and the series may have further members that aren't given here. A pair of members is compared in the methods that have both. The methods disagree on it if two put it in opposite orders, each by more than any stated margin, and it's otherwise too close to tell if one is within that margin. Signs are counted likewise. A percentage is null where the mean size is within the margin. Agreement between methods doesn't show that they're right.", "quantities": [{"quantity": "adsorption energy, in eV", "methods_and_checks": ["Plane-wave PAW DFT, with one adsorbate in a periodic slab's cell. A learned potential proposed the poses, r²SCAN+rVV10 relaxed the best, and the other functionals took its lowest structure, which they relaxed again on metals and left as it was elsewhere, so another form may be lower in them. Each value is for the lowest structure found in which the adsorbate stays whole, counted from the clean slab and the free adsorbate, and is negative for binding. A member that reacted in every start, or in effect in its lowest structure, is missing. Reactions weren't searched for and no barrier was calculated, so a member with no remark on a lower product may be only metastable too. Members can also differ in their cell, as each one's coverage shows, and unlike surfaces in their slab's thickness and in how fully they're ended."], "members": [{"member": "H", "note": "1.0 per nm²; H bonded to the surface's O at 1.02 Å; counted from a metastable form of the clean slab; on a denser k-mesh than usual; this state may have a partly filled band, so its energy may depend more than usual on the coverage; its class is unchecked against measurements; its own record has a doubt", "r²SCAN+rVV10": -1.48, "rev-vdW-DF2": -1.83, "RPBE-D3": -1.61}, {"member": "N", "note": "1.0 per nm²; N bonded to the surface's N at 1.36 Å, with 2 Ga–N bonds of the slab opened, reaching below the outermost atoms; counted from a metastable form of the clean slab; the search also met a lower product of a reaction, at -2.18 eV in r²SCAN+rVV10; its class is unchecked against measurements", "r²SCAN+rVV10": -1.07, "rev-vdW-DF2": -1.35, "RPBE-D3": -1.05, "HSE06-D3": -1.07, "ωB97M-V": -0.85}, {"member": "O", "note": "1.0 per nm²; O bonded to the surface's Ga at 1.81 Å, with 1 Ga–N and 1 O–H bonds of the slab opened, reaching below the outermost atoms; counted from a metastable form of the clean slab; its class is unchecked against measurements", "r²SCAN+rVV10": -2.02, "rev-vdW-DF2": -2.17, "RPBE-D3": -1.64, "HSE06-D3": -1.78, "ωB97M-V": -1.83}, {"member": "F", "note": "1.0 per nm²; F bonded to the surface's Ga at 1.88 Å, hydrogen-bonded, with 1 Ga–N bond of the slab opened; counted from a metastable form of the clean slab; its class is unchecked against measurements", "r²SCAN+rVV10": -1.99, "rev-vdW-DF2": -1.98, "RPBE-D3": -1.47, "HSE06-D3": -1.5, "ωB97M-V": -1.53}, {"member": "Cl", "note": "1.0 per nm²; Cl partly bonded to the surface's O at 2.33 Å, hydrogen-bonded; counted from a metastable form of the clean slab; its class is unchecked against measurements", "r²SCAN+rVV10": -0.89, "rev-vdW-DF2": -0.95, "RPBE-D3": -0.77, "HSE06-D3": -0.76, "ωB97M-V": -0.48}], "agreement": {"margin": 0.05, "all methods": {"on_each_member's_sign": {"agree": 5, "disagree": 0}, "on_each_pair's_order": {"agree": 7, "disagree": 1, "too_close_to_tell": 2}}, "rev-vdW-DF2 against r²SCAN+rVV10": {"on_each_member's_sign": {"agree": 5, "disagree": 0}, "on_each_pair's_order": {"agree": 9, "disagree": 0, "too_close_to_tell": 1}, "mean_difference": -0.166, "mean_absolute_difference_as_percent_of_the_mean_size": 11.4, "mean_absolute_difference_in_changes_between_members_as_percent_of_their_mean_size": 29.6}, "RPBE-D3 against r²SCAN+rVV10": {"on_each_member's_sign": {"agree": 5, "disagree": 0}, "on_each_pair's_order": {"agree": 7, "disagree": 1, "too_close_to_tell": 2}, "mean_difference": 0.182, "mean_absolute_difference_as_percent_of_the_mean_size": 15.7, "mean_absolute_difference_in_changes_between_members_as_percent_of_their_mean_size": 52.2}, "HSE06-D3 against r²SCAN+rVV10": {"on_each_member's_sign": {"agree": 4, "disagree": 0}, "on_each_pair's_order": {"agree": 5, "disagree": 0, "too_close_to_tell": 1}, "mean_difference": 0.215, "mean_absolute_difference_as_percent_of_the_mean_size": 14.4, "mean_absolute_difference_in_changes_between_members_as_percent_of_their_mean_size": 36.7}, "ωB97M-V against r²SCAN+rVV10": {"on_each_member's_sign": {"agree": 4, "disagree": 0}, "on_each_pair's_order": {"agree": 5, "disagree": 0, "too_close_to_tell": 1}, "mean_difference": 0.32, "mean_absolute_difference_as_percent_of_the_mean_size": 21.4, "mean_absolute_difference_in_changes_between_members_as_percent_of_their_mean_size": 23.2}}}]}